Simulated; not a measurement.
{"series": "Thermal ALD from Ir(MeCp)(cod) and HCOOH", "what_changes": "the film or its face", "about": "These values are gathered from the members' own records, and the series may have further members that aren't given here. A pair of members is compared in the methods that have both. The methods disagree on it if two put it in opposite orders, each by more than any stated margin, and it's otherwise too close to tell if one is within that margin. Signs are counted likewise. A percentage is null where the mean size is within the margin. Agreement between methods doesn't show that they're right.", "quantities": [{"quantity": "the lowest temperature at which the film grows, limited or not, in K", "methods_and_checks": ["Our own mean-field simulations of thermal ALD on one face of the film, every 25 °C from 50 to 650 °C, with rate constants from plane-wave DFT: rev-vdW-DF2's structures and vibrations, and each functional's single points. Doses are 10 Pa of the precursor for 2 s and 100 Pa of each co-reactant for 10 s. optB88-vdW is close kin to rev-vdW-DF2, and RPBE has no dispersion, which can give a molecule a false barrier to landing. The model has only the film's own surface and buries free carbon only where a quantity says so, so it can miss the decomposition that ends a real window. It assumes that by-products never return, so that an uphill cycle can run, that a dose of Si or B limits itself, and that just one layer of a compound film can react in a cycle, and mixes freely. It also assumes that H and a co-reactant's own species don't crowd the precursor's, though in DFT's layers they do. Many windows rest on that, so a note gives rev-vdW-DF2's value with shared crowding where it differs. Each cycle has its own list of steps, whose choice can change a carbon-bearing precursor's growth hundreds of times, and decide whether there is any. A full layer can jam, since a step's products need their whole size in it, which can give a false lack of growth. Growth can be very sensitive to those sizes: making one residue 7% smaller cut one cycle's a hundredfold, and giving fragments that differ only in H their own sizes, in place of one, moved some onsets by over 200 K, in several functionals alike. Growth counts as the film's where it's near its composition, the precursor doesn't go on depositing with its residues, and no one foreign solid stays favoured, with over one atom a nm² of its foreign elements on the face, through all the doses (in unlimited growth, the precursor's) of the last cycle, or of most of the last ones where they swing. One usually is after some dose, so a real film may be impure. Growth doesn't count as self-limited where a longer dose of the precursor, or of a co-reactant with Al or Zn, was found to raise the deposit steeply, to several layers. All four functionals put every checked deposition from a halide, a carbonyl or RuO4 too far uphill, by about half of its enthalpy's mean size, so a lack of growth, or etching, may be false even where they agree. This model missed our pass mark against published processes (70% of each outcome right, and temperatures within 50 K, better than guessing their median and 75% in order). So did an earlier version, whose cases guided its changes. It ran at its own doses, on flat faces, and is fitted to no case, but wasn't built blind to any. Growth counted, self-limited or not, at any temperature that the paper tried, unless one foreign solid stayed favoured. The figures are rev-vdW-DF2's. Its new cases are too few for a pass. Of 6 processes that grew the metal, it grew it in 3, but all of those are just old cases with one more dose. In 6 that grew an oxide or a nitride, it grew no metal, but nothing else either. For 7 precursors, its temperatures of decomposition were a mean 219 K from the published ones (42% of the absolute temperature; +162 K with its sign), or 120 K (23%; +40 K) if their carbon can become graphite, against 85 K for guessing their median. Many of the published ones are only upper bounds, and one is disputed. On the old cases, which are no test of the changes, it grew the metal in 19 of the 24 that did (RPBE in 4, and rev-vdW-DF2 in 2 if every adsorbate crowds every other), and wrongly in 3 of the 11 that didn't. It was off by 78 K (16%; +58 K) in 18 lowest reported temperatures of growth, against 47 K for guessing, and by 267 K (50%; +255 K) in 8 of decomposition, or 126 K (24%; +37 K) with graphite, against 86 K. Temperatures outside 50 to 650 °C count as those ends, and without graphite 9 of the 15 precursors didn't decompose below 650 °C. Most of the processes that grew the metal burn the ligands of Ru, Rh or Ir, and none confirms the model's growth from a chloride, or of a silicide or an aluminide. The model also missed our pass mark on published processes for Co, Cu, Ni, Pt, W and four nitrides, with no silicide or aluminide among them. They were listed beforehand, but the model was then changed after runs on closely related cycles, and a few weren't calculated. In rev-vdW-DF2 it grew the metal in 13 of 15 that did (7 if every adsorbate crowds every other, and 4 in RPBE), though two of those were only a Cu precursor's own decomposition. The count stayed at 13 until more of nitrogen's steps were added, which made it 14, but that came after these results had been seen, so the gain is no test. It grew the metal in just 2 of 12 more that had been set aside as poorer tests. It grew a conducting nitride in 2 of 10 that did, and only from 450 °C. Of 28 that gave an oxide, another nitride or nothing, it wrongly grew the conductor in 11 (4 with that crowding), and nothing in 14. With O₂ or O₃ as the only co-reactant, all 12 processes of Co, Cu, Ni and W really gave oxides, but it gave the metal in 7. It was off by a mean 122 K (23% of the absolute temperature; +89 K with its sign) in 11 lowest reported temperatures of growth, most of all on the nitrides, against 79 K for guessing their median. In 11 temperatures of decomposition, many only bounds and none on Cu or Ni, it was off by 264 K (51%; +264 K), or 135 K (26%; +84 K) with graphite, against 66 K. Those figures count as 650 °C the 2 that didn't grow below that, and the 7 that didn't decompose (1 with graphite)."], "members": [{"member": "Ir(100)", "note": "None up to 923 K in RPBE. With shared crowding, none. The cycles already deposit from 573 K in rev-vdW-DF2 (solid C), 648 K in r²SCAN+rVV10 (solid C) and 573 K in optB88-vdW (solid C), and only the favouring of that solid keeps this from counting. How much of it would form wasn't calculated. The precursor's carbon has no sink in the model's main runs, so any that stays shuts the face, and limits the growth by assumption. A lack of deposition by the precursor alone, or a window's upper end, is therefore no sign that it's stable. In the other limit, if its carbon can also become graphite with no barrier, which may be too easy, the precursor alone first goes on depositing at 325 °C in rev-vdW-DF2. Only bare C atoms and chains become graphite, so any other fragments can jam the face, and delay that by over 100 K. At 350 °C in r²SCAN+rVV10; 325 °C in optB88-vdW the cycles don't settle, but swing, and their mean is given. Such swings need the model's uniform layer, and may not be real.", "rev-vdW-DF2": 798.0, "r²SCAN+rVV10": 898.0, "optB88-vdW": 798.0}, {"member": "Ir(111)", "note": "None up to 923 K in RPBE. With shared crowding, 723 K. The cycles already deposit from 748 K in r²SCAN+rVV10 (solid C), and only the favouring of that solid keeps this from counting. How much of it would form wasn't calculated. At 525 °C rev-vdW-DF2 favours solid C after Ir(MeCp)(cod), by 0.93 eV an atom. The model keeps such atoms on top, for another dose to remove, so a real film may be less pure, or that solid. The precursor's carbon has no sink in the model's main runs, so any that stays shuts the face, and limits the growth by assumption. A lack of deposition by the precursor alone, or a window's upper end, is therefore no sign that it's stable. In the other limit, if its carbon can also become graphite with no barrier, which may be too easy, the precursor alone first goes on depositing at 400 °C in rev-vdW-DF2. Only bare C atoms and chains become graphite, so any other fragments can jam the face, and delay that by over 100 K. ", "rev-vdW-DF2": 798.0, "r²SCAN+rVV10": 898.0, "optB88-vdW": 748.0}, {"member": "Ir(211)", "note": "With shared crowding, 723 K. The cycles already deposit from 673 K in rev-vdW-DF2 (solid C), 698 K in r²SCAN+rVV10 (solid C) and 548 K in RPBE (solid C), and only the favouring of that solid keeps this from counting. How much of it would form wasn't calculated. In the model all sites are alike, and each fragment and top has the best place that was found, so on this face every site can act as the step's edge, and the terraces have no paths of their own. As the precursor lands, a ligand already lets go of much of its hold on the metal, so its binding includes that, and its first barriers aren't those of the whole molecule. Whether a search finds such a form is partly chance, and can make similar precursors' binding differ by over 2 eV. The precursor's carbon has no sink in the model's main runs, so any that stays shuts the face, and limits the growth by assumption. A lack of deposition by the precursor alone, or a window's upper end, is therefore no sign that it's stable. In the other limit, if its carbon can also become graphite with no barrier, which may be too easy, the precursor alone first goes on depositing at 375 °C in rev-vdW-DF2. Only bare C atoms and chains become graphite, so any other fragments can jam the face, and delay that by over 100 K. At 400 °C in rev-vdW-DF2; 475 °C in r²SCAN+rVV10; 475 °C in optB88-vdW the cycles don't settle, but swing, and their mean is given. Such swings need the model's uniform layer, and may not be real.", "rev-vdW-DF2": 698.0, "r²SCAN+rVV10": 748.0, "optB88-vdW": 748.0, "RPBE": 623.0}], "agreement": {"margin": 25.0, "all methods but RPBE": {"on_each_member's_sign": {"agree": 3, "disagree": 0}, "on_each_pair's_order": {"agree": 1, "disagree": 0, "too_close_to_tell": 2}}, "all methods": {"on_each_member's_sign": {"agree": 3, "disagree": 0}, "on_each_pair's_order": {"agree": 1, "disagree": 0, "too_close_to_tell": 2}}, "r²SCAN+rVV10 against rev-vdW-DF2": {"on_each_member's_sign": {"agree": 3, "disagree": 0}, "on_each_pair's_order": {"agree": 2, "disagree": 0, "too_close_to_tell": 1}, "mean_difference": 83.3, "mean_absolute_difference_as_percent_of_the_mean_size": 10.9, "mean_absolute_difference_in_changes_between_members_as_percent_of_their_mean_size": 50.0}, "optB88-vdW against rev-vdW-DF2": {"on_each_member's_sign": {"agree": 3, "disagree": 0}, "on_each_pair's_order": {"agree": 1, "disagree": 0, "too_close_to_tell": 2}, "mean_difference": 0.0, "mean_absolute_difference_as_percent_of_the_mean_size": 4.4, "mean_absolute_difference_in_changes_between_members_as_percent_of_their_mean_size": 100.0}}}, {"quantity": "the lowest temperature at which one dose of the precursor by itself leaves a C atom a nm² in broken ligands, in K", "methods_and_checks": ["Our own mean-field simulations of thermal ALD on one face of the film, every 25 °C from 50 to 650 °C, with rate constants from plane-wave DFT: rev-vdW-DF2's structures and vibrations, and each functional's single points. Doses are 10 Pa of the precursor for 2 s and 100 Pa of each co-reactant for 10 s. optB88-vdW is close kin to rev-vdW-DF2, and RPBE has no dispersion, which can give a molecule a false barrier to landing. The model has only the film's own surface and buries free carbon only where a quantity says so, so it can miss the decomposition that ends a real window. It assumes that by-products never return, so that an uphill cycle can run, that a dose of Si or B limits itself, and that just one layer of a compound film can react in a cycle, and mixes freely. It also assumes that H and a co-reactant's own species don't crowd the precursor's, though in DFT's layers they do. Many windows rest on that, so a note gives rev-vdW-DF2's value with shared crowding where it differs. Each cycle has its own list of steps, whose choice can change a carbon-bearing precursor's growth hundreds of times, and decide whether there is any. A full layer can jam, since a step's products need their whole size in it, which can give a false lack of growth. Growth can be very sensitive to those sizes: making one residue 7% smaller cut one cycle's a hundredfold, and giving fragments that differ only in H their own sizes, in place of one, moved some onsets by over 200 K, in several functionals alike. Growth counts as the film's where it's near its composition, the precursor doesn't go on depositing with its residues, and no one foreign solid stays favoured, with over one atom a nm² of its foreign elements on the face, through all the doses (in unlimited growth, the precursor's) of the last cycle, or of most of the last ones where they swing. One usually is after some dose, so a real film may be impure. Growth doesn't count as self-limited where a longer dose of the precursor, or of a co-reactant with Al or Zn, was found to raise the deposit steeply, to several layers. All four functionals put every checked deposition from a halide, a carbonyl or RuO4 too far uphill, by about half of its enthalpy's mean size, so a lack of growth, or etching, may be false even where they agree. This model missed our pass mark against published processes (70% of each outcome right, and temperatures within 50 K, better than guessing their median and 75% in order). So did an earlier version, whose cases guided its changes. It ran at its own doses, on flat faces, and is fitted to no case, but wasn't built blind to any. Growth counted, self-limited or not, at any temperature that the paper tried, unless one foreign solid stayed favoured. The figures are rev-vdW-DF2's. Its new cases are too few for a pass. Of 6 processes that grew the metal, it grew it in 3, but all of those are just old cases with one more dose. In 6 that grew an oxide or a nitride, it grew no metal, but nothing else either. For 7 precursors, its temperatures of decomposition were a mean 219 K from the published ones (42% of the absolute temperature; +162 K with its sign), or 120 K (23%; +40 K) if their carbon can become graphite, against 85 K for guessing their median. Many of the published ones are only upper bounds, and one is disputed. On the old cases, which are no test of the changes, it grew the metal in 19 of the 24 that did (RPBE in 4, and rev-vdW-DF2 in 2 if every adsorbate crowds every other), and wrongly in 3 of the 11 that didn't. It was off by 78 K (16%; +58 K) in 18 lowest reported temperatures of growth, against 47 K for guessing, and by 267 K (50%; +255 K) in 8 of decomposition, or 126 K (24%; +37 K) with graphite, against 86 K. Temperatures outside 50 to 650 °C count as those ends, and without graphite 9 of the 15 precursors didn't decompose below 650 °C. Most of the processes that grew the metal burn the ligands of Ru, Rh or Ir, and none confirms the model's growth from a chloride, or of a silicide or an aluminide. The model also missed our pass mark on published processes for Co, Cu, Ni, Pt, W and four nitrides, with no silicide or aluminide among them. They were listed beforehand, but the model was then changed after runs on closely related cycles, and a few weren't calculated. In rev-vdW-DF2 it grew the metal in 13 of 15 that did (7 if every adsorbate crowds every other, and 4 in RPBE), though two of those were only a Cu precursor's own decomposition. The count stayed at 13 until more of nitrogen's steps were added, which made it 14, but that came after these results had been seen, so the gain is no test. It grew the metal in just 2 of 12 more that had been set aside as poorer tests. It grew a conducting nitride in 2 of 10 that did, and only from 450 °C. Of 28 that gave an oxide, another nitride or nothing, it wrongly grew the conductor in 11 (4 with that crowding), and nothing in 14. With O₂ or O₃ as the only co-reactant, all 12 processes of Co, Cu, Ni and W really gave oxides, but it gave the metal in 7. It was off by a mean 122 K (23% of the absolute temperature; +89 K with its sign) in 11 lowest reported temperatures of growth, most of all on the nitrides, against 79 K for guessing their median. In 11 temperatures of decomposition, many only bounds and none on Cu or Ni, it was off by 264 K (51%; +264 K), or 135 K (26%; +84 K) with graphite, against 66 K. Those figures count as 650 °C the 2 that didn't grow below that, and the 7 that didn't decompose (1 with graphite)."], "members": [{"member": "Ir(100)", "note": "None up to 923 K in RPBE. Perhaps lower in rev-vdW-DF2, r²SCAN+rVV10 and optB88-vdW. The precursor's carbon has no sink in the model's main runs, so any that stays shuts the face, and limits the growth by assumption. A lack of deposition by the precursor alone, or a window's upper end, is therefore no sign that it's stable. In the other limit, if its carbon can also become graphite with no barrier, which may be too easy, the precursor alone first goes on depositing at 325 °C in rev-vdW-DF2. Only bare C atoms and chains become graphite, so any other fragments can jam the face, and delay that by over 100 K.", "rev-vdW-DF2": 323.0, "r²SCAN+rVV10": 323.0, "optB88-vdW": 323.0}, {"member": "Ir(111)", "note": "None up to 923 K in RPBE. Perhaps lower in rev-vdW-DF2, r²SCAN+rVV10 and optB88-vdW. The precursor's carbon has no sink in the model's main runs, so any that stays shuts the face, and limits the growth by assumption. A lack of deposition by the precursor alone, or a window's upper end, is therefore no sign that it's stable. In the other limit, if its carbon can also become graphite with no barrier, which may be too easy, the precursor alone first goes on depositing at 400 °C in rev-vdW-DF2. Only bare C atoms and chains become graphite, so any other fragments can jam the face, and delay that by over 100 K.", "rev-vdW-DF2": 323.0, "r²SCAN+rVV10": 323.0, "optB88-vdW": 323.0}, {"member": "Ir(211)", "note": "Perhaps lower in rev-vdW-DF2, r²SCAN+rVV10, optB88-vdW and RPBE. In the model all sites are alike, and each fragment and top has the best place that was found, so on this face every site can act as the step's edge, and the terraces have no paths of their own. As the precursor lands, a ligand already lets go of much of its hold on the metal, so its binding includes that, and its first barriers aren't those of the whole molecule. Whether a search finds such a form is partly chance, and can make similar precursors' binding differ by over 2 eV. The precursor's carbon has no sink in the model's main runs, so any that stays shuts the face, and limits the growth by assumption. A lack of deposition by the precursor alone, or a window's upper end, is therefore no sign that it's stable. In the other limit, if its carbon can also become graphite with no barrier, which may be too easy, the precursor alone first goes on depositing at 375 °C in rev-vdW-DF2. Only bare C atoms and chains become graphite, so any other fragments can jam the face, and delay that by over 100 K.", "rev-vdW-DF2": 323.0, "r²SCAN+rVV10": 323.0, "optB88-vdW": 323.0, "RPBE": 323.0}], "agreement": {"margin": 25.0, "all methods but RPBE": {"on_each_member's_sign": {"agree": 3, "disagree": 0}, "on_each_pair's_order": {"agree": 0, "disagree": 0, "too_close_to_tell": 3}}, "all methods": {"on_each_member's_sign": {"agree": 3, "disagree": 0}, "on_each_pair's_order": {"agree": 0, "disagree": 0, "too_close_to_tell": 3}}, "r²SCAN+rVV10 against rev-vdW-DF2": {"on_each_member's_sign": {"agree": 3, "disagree": 0}, "on_each_pair's_order": {"agree": 0, "disagree": 0, "too_close_to_tell": 3}, "mean_difference": 0.0, "mean_absolute_difference_as_percent_of_the_mean_size": 0.0, "mean_absolute_difference_in_changes_between_members_as_percent_of_their_mean_size": null}, "optB88-vdW against rev-vdW-DF2": {"on_each_member's_sign": {"agree": 3, "disagree": 0}, "on_each_pair's_order": {"agree": 0, "disagree": 0, "too_close_to_tell": 3}, "mean_difference": 0.0, "mean_absolute_difference_as_percent_of_the_mean_size": 0.0, "mean_absolute_difference_in_changes_between_members_as_percent_of_their_mean_size": null}}}, {"quantity": "the lowest temperature at which the precursor by itself goes on depositing if its carbon can also become graphite with no barrier, in K", "methods_and_checks": ["Our own mean-field simulations of thermal ALD on one face of the film, every 25 °C from 50 to 650 °C, with rate constants from plane-wave DFT: rev-vdW-DF2's structures and vibrations, and each functional's single points. Doses are 10 Pa of the precursor for 2 s and 100 Pa of each co-reactant for 10 s. optB88-vdW is close kin to rev-vdW-DF2, and RPBE has no dispersion, which can give a molecule a false barrier to landing. The model has only the film's own surface and buries free carbon only where a quantity says so, so it can miss the decomposition that ends a real window. It assumes that by-products never return, so that an uphill cycle can run, that a dose of Si or B limits itself, and that just one layer of a compound film can react in a cycle, and mixes freely. It also assumes that H and a co-reactant's own species don't crowd the precursor's, though in DFT's layers they do. Many windows rest on that, so a note gives rev-vdW-DF2's value with shared crowding where it differs. Each cycle has its own list of steps, whose choice can change a carbon-bearing precursor's growth hundreds of times, and decide whether there is any. A full layer can jam, since a step's products need their whole size in it, which can give a false lack of growth. Growth can be very sensitive to those sizes: making one residue 7% smaller cut one cycle's a hundredfold, and giving fragments that differ only in H their own sizes, in place of one, moved some onsets by over 200 K, in several functionals alike. Growth counts as the film's where it's near its composition, the precursor doesn't go on depositing with its residues, and no one foreign solid stays favoured, with over one atom a nm² of its foreign elements on the face, through all the doses (in unlimited growth, the precursor's) of the last cycle, or of most of the last ones where they swing. One usually is after some dose, so a real film may be impure. Growth doesn't count as self-limited where a longer dose of the precursor, or of a co-reactant with Al or Zn, was found to raise the deposit steeply, to several layers. All four functionals put every checked deposition from a halide, a carbonyl or RuO4 too far uphill, by about half of its enthalpy's mean size, so a lack of growth, or etching, may be false even where they agree. This model missed our pass mark against published processes (70% of each outcome right, and temperatures within 50 K, better than guessing their median and 75% in order). So did an earlier version, whose cases guided its changes. It ran at its own doses, on flat faces, and is fitted to no case, but wasn't built blind to any. Growth counted, self-limited or not, at any temperature that the paper tried, unless one foreign solid stayed favoured. The figures are rev-vdW-DF2's. Its new cases are too few for a pass. Of 6 processes that grew the metal, it grew it in 3, but all of those are just old cases with one more dose. In 6 that grew an oxide or a nitride, it grew no metal, but nothing else either. For 7 precursors, its temperatures of decomposition were a mean 219 K from the published ones (42% of the absolute temperature; +162 K with its sign), or 120 K (23%; +40 K) if their carbon can become graphite, against 85 K for guessing their median. Many of the published ones are only upper bounds, and one is disputed. On the old cases, which are no test of the changes, it grew the metal in 19 of the 24 that did (RPBE in 4, and rev-vdW-DF2 in 2 if every adsorbate crowds every other), and wrongly in 3 of the 11 that didn't. It was off by 78 K (16%; +58 K) in 18 lowest reported temperatures of growth, against 47 K for guessing, and by 267 K (50%; +255 K) in 8 of decomposition, or 126 K (24%; +37 K) with graphite, against 86 K. Temperatures outside 50 to 650 °C count as those ends, and without graphite 9 of the 15 precursors didn't decompose below 650 °C. Most of the processes that grew the metal burn the ligands of Ru, Rh or Ir, and none confirms the model's growth from a chloride, or of a silicide or an aluminide. The model also missed our pass mark on published processes for Co, Cu, Ni, Pt, W and four nitrides, with no silicide or aluminide among them. They were listed beforehand, but the model was then changed after runs on closely related cycles, and a few weren't calculated. In rev-vdW-DF2 it grew the metal in 13 of 15 that did (7 if every adsorbate crowds every other, and 4 in RPBE), though two of those were only a Cu precursor's own decomposition. The count stayed at 13 until more of nitrogen's steps were added, which made it 14, but that came after these results had been seen, so the gain is no test. It grew the metal in just 2 of 12 more that had been set aside as poorer tests. It grew a conducting nitride in 2 of 10 that did, and only from 450 °C. Of 28 that gave an oxide, another nitride or nothing, it wrongly grew the conductor in 11 (4 with that crowding), and nothing in 14. With O₂ or O₃ as the only co-reactant, all 12 processes of Co, Cu, Ni and W really gave oxides, but it gave the metal in 7. It was off by a mean 122 K (23% of the absolute temperature; +89 K with its sign) in 11 lowest reported temperatures of growth, most of all on the nitrides, against 79 K for guessing their median. In 11 temperatures of decomposition, many only bounds and none on Cu or Ni, it was off by 264 K (51%; +264 K), or 135 K (26%; +84 K) with graphite, against 66 K. Those figures count as 650 °C the 2 that didn't grow below that, and the 7 that didn't decompose (1 with graphite)."], "members": [{"member": "Ir(100)", "note": "No temperature can be given in RPBE. The precursor's carbon has no sink in the model's main runs, so any that stays shuts the face, and limits the growth by assumption. A lack of deposition by the precursor alone, or a window's upper end, is therefore no sign that it's stable. In the other limit, if its carbon can also become graphite with no barrier, which may be too easy, the precursor alone first goes on depositing at 325 °C in rev-vdW-DF2. Only bare C atoms and chains become graphite, so any other fragments can jam the face, and delay that by over 100 K.", "rev-vdW-DF2": 598.0, "r²SCAN+rVV10": 623.0, "optB88-vdW": 598.0}, {"member": "Ir(111)", "note": "No temperature can be given in RPBE. With shared crowding, 648 K. The precursor's carbon has no sink in the model's main runs, so any that stays shuts the face, and limits the growth by assumption. A lack of deposition by the precursor alone, or a window's upper end, is therefore no sign that it's stable. In the other limit, if its carbon can also become graphite with no barrier, which may be too easy, the precursor alone first goes on depositing at 400 °C in rev-vdW-DF2. Only bare C atoms and chains become graphite, so any other fragments can jam the face, and delay that by over 100 K.", "rev-vdW-DF2": 673.0, "r²SCAN+rVV10": 673.0, "optB88-vdW": 773.0}, {"member": "Ir(211)", "note": "In the model all sites are alike, and each fragment and top has the best place that was found, so on this face every site can act as the step's edge, and the terraces have no paths of their own. As the precursor lands, a ligand already lets go of much of its hold on the metal, so its binding includes that, and its first barriers aren't those of the whole molecule. Whether a search finds such a form is partly chance, and can make similar precursors' binding differ by over 2 eV. The precursor's carbon has no sink in the model's main runs, so any that stays shuts the face, and limits the growth by assumption. A lack of deposition by the precursor alone, or a window's upper end, is therefore no sign that it's stable. In the other limit, if its carbon can also become graphite with no barrier, which may be too easy, the precursor alone first goes on depositing at 375 °C in rev-vdW-DF2. Only bare C atoms and chains become graphite, so any other fragments can jam the face, and delay that by over 100 K.", "rev-vdW-DF2": 648.0, "r²SCAN+rVV10": 673.0, "optB88-vdW": 648.0, "RPBE": 548.0}], "agreement": {"margin": 25.0, "all methods but RPBE": {"on_each_member's_sign": {"agree": 3, "disagree": 0}, "on_each_pair's_order": {"agree": 2, "disagree": 0, "too_close_to_tell": 1}}, "all methods": {"on_each_member's_sign": {"agree": 3, "disagree": 0}, "on_each_pair's_order": {"agree": 2, "disagree": 0, "too_close_to_tell": 1}}, "r²SCAN+rVV10 against rev-vdW-DF2": {"on_each_member's_sign": {"agree": 3, "disagree": 0}, "on_each_pair's_order": {"agree": 2, "disagree": 0, "too_close_to_tell": 1}, "mean_difference": 16.7, "mean_absolute_difference_as_percent_of_the_mean_size": 2.6, "mean_absolute_difference_in_changes_between_members_as_percent_of_their_mean_size": 33.3}, "optB88-vdW against rev-vdW-DF2": {"on_each_member's_sign": {"agree": 3, "disagree": 0}, "on_each_pair's_order": {"agree": 2, "disagree": 0, "too_close_to_tell": 1}, "mean_difference": 33.3, "mean_absolute_difference_as_percent_of_the_mean_size": 5.2, "mean_absolute_difference_in_changes_between_members_as_percent_of_their_mean_size": 133.3}}}, {"quantity": "the width of the film's window of self-limited growth up to 400 °C, in K (25 for each temperature in it)", "methods_and_checks": ["Our own mean-field simulations of thermal ALD on one face of the film, every 25 °C from 50 to 650 °C, with rate constants from plane-wave DFT: rev-vdW-DF2's structures and vibrations, and each functional's single points. Doses are 10 Pa of the precursor for 2 s and 100 Pa of each co-reactant for 10 s. optB88-vdW is close kin to rev-vdW-DF2, and RPBE has no dispersion, which can give a molecule a false barrier to landing. The model has only the film's own surface and buries free carbon only where a quantity says so, so it can miss the decomposition that ends a real window. It assumes that by-products never return, so that an uphill cycle can run, that a dose of Si or B limits itself, and that just one layer of a compound film can react in a cycle, and mixes freely. It also assumes that H and a co-reactant's own species don't crowd the precursor's, though in DFT's layers they do. Many windows rest on that, so a note gives rev-vdW-DF2's value with shared crowding where it differs. Each cycle has its own list of steps, whose choice can change a carbon-bearing precursor's growth hundreds of times, and decide whether there is any. A full layer can jam, since a step's products need their whole size in it, which can give a false lack of growth. Growth can be very sensitive to those sizes: making one residue 7% smaller cut one cycle's a hundredfold, and giving fragments that differ only in H their own sizes, in place of one, moved some onsets by over 200 K, in several functionals alike. Growth counts as the film's where it's near its composition, the precursor doesn't go on depositing with its residues, and no one foreign solid stays favoured, with over one atom a nm² of its foreign elements on the face, through all the doses (in unlimited growth, the precursor's) of the last cycle, or of most of the last ones where they swing. One usually is after some dose, so a real film may be impure. Growth doesn't count as self-limited where a longer dose of the precursor, or of a co-reactant with Al or Zn, was found to raise the deposit steeply, to several layers. All four functionals put every checked deposition from a halide, a carbonyl or RuO4 too far uphill, by about half of its enthalpy's mean size, so a lack of growth, or etching, may be false even where they agree. This model missed our pass mark against published processes (70% of each outcome right, and temperatures within 50 K, better than guessing their median and 75% in order). So did an earlier version, whose cases guided its changes. It ran at its own doses, on flat faces, and is fitted to no case, but wasn't built blind to any. Growth counted, self-limited or not, at any temperature that the paper tried, unless one foreign solid stayed favoured. The figures are rev-vdW-DF2's. Its new cases are too few for a pass. Of 6 processes that grew the metal, it grew it in 3, but all of those are just old cases with one more dose. In 6 that grew an oxide or a nitride, it grew no metal, but nothing else either. For 7 precursors, its temperatures of decomposition were a mean 219 K from the published ones (42% of the absolute temperature; +162 K with its sign), or 120 K (23%; +40 K) if their carbon can become graphite, against 85 K for guessing their median. Many of the published ones are only upper bounds, and one is disputed. On the old cases, which are no test of the changes, it grew the metal in 19 of the 24 that did (RPBE in 4, and rev-vdW-DF2 in 2 if every adsorbate crowds every other), and wrongly in 3 of the 11 that didn't. It was off by 78 K (16%; +58 K) in 18 lowest reported temperatures of growth, against 47 K for guessing, and by 267 K (50%; +255 K) in 8 of decomposition, or 126 K (24%; +37 K) with graphite, against 86 K. Temperatures outside 50 to 650 °C count as those ends, and without graphite 9 of the 15 precursors didn't decompose below 650 °C. Most of the processes that grew the metal burn the ligands of Ru, Rh or Ir, and none confirms the model's growth from a chloride, or of a silicide or an aluminide. The model also missed our pass mark on published processes for Co, Cu, Ni, Pt, W and four nitrides, with no silicide or aluminide among them. They were listed beforehand, but the model was then changed after runs on closely related cycles, and a few weren't calculated. In rev-vdW-DF2 it grew the metal in 13 of 15 that did (7 if every adsorbate crowds every other, and 4 in RPBE), though two of those were only a Cu precursor's own decomposition. The count stayed at 13 until more of nitrogen's steps were added, which made it 14, but that came after these results had been seen, so the gain is no test. It grew the metal in just 2 of 12 more that had been set aside as poorer tests. It grew a conducting nitride in 2 of 10 that did, and only from 450 °C. Of 28 that gave an oxide, another nitride or nothing, it wrongly grew the conductor in 11 (4 with that crowding), and nothing in 14. With O₂ or O₃ as the only co-reactant, all 12 processes of Co, Cu, Ni and W really gave oxides, but it gave the metal in 7. It was off by a mean 122 K (23% of the absolute temperature; +89 K with its sign) in 11 lowest reported temperatures of growth, most of all on the nitrides, against 79 K for guessing their median. In 11 temperatures of decomposition, many only bounds and none on Cu or Ni, it was off by 264 K (51%; +264 K), or 135 K (26%; +84 K) with graphite, against 66 K. Those figures count as 650 °C the 2 that didn't grow below that, and the 7 that didn't decompose (1 with graphite)."], "members": [{"member": "Ir(100)", "note": "The precursor's carbon has no sink in the model's main runs, so any that stays shuts the face, and limits the growth by assumption. A lack of deposition by the precursor alone, or a window's upper end, is therefore no sign that it's stable. In the other limit, if its carbon can also become graphite with no barrier, which may be too easy, the precursor alone first goes on depositing at 325 °C in rev-vdW-DF2. Only bare C atoms and chains become graphite, so any other fragments can jam the face, and delay that by over 100 K. At 350 °C in r²SCAN+rVV10; 325 °C in optB88-vdW the cycles don't settle, but swing, and their mean is given. Such swings need the model's uniform layer, and may not be real.", "rev-vdW-DF2": 0.0, "r²SCAN+rVV10": 0.0, "optB88-vdW": 0.0, "RPBE": 0.0}, {"member": "Ir(111)", "note": "The precursor's carbon has no sink in the model's main runs, so any that stays shuts the face, and limits the growth by assumption. A lack of deposition by the precursor alone, or a window's upper end, is therefore no sign that it's stable. In the other limit, if its carbon can also become graphite with no barrier, which may be too easy, the precursor alone first goes on depositing at 400 °C in rev-vdW-DF2. Only bare C atoms and chains become graphite, so any other fragments can jam the face, and delay that by over 100 K. ", "rev-vdW-DF2": 0.0, "r²SCAN+rVV10": 0.0, "optB88-vdW": 0.0, "RPBE": 0.0}, {"member": "Ir(211)", "note": "In the model all sites are alike, and each fragment and top has the best place that was found, so on this face every site can act as the step's edge, and the terraces have no paths of their own. As the precursor lands, a ligand already lets go of much of its hold on the metal, so its binding includes that, and its first barriers aren't those of the whole molecule. Whether a search finds such a form is partly chance, and can make similar precursors' binding differ by over 2 eV. The precursor's carbon has no sink in the model's main runs, so any that stays shuts the face, and limits the growth by assumption. A lack of deposition by the precursor alone, or a window's upper end, is therefore no sign that it's stable. In the other limit, if its carbon can also become graphite with no barrier, which may be too easy, the precursor alone first goes on depositing at 375 °C in rev-vdW-DF2. Only bare C atoms and chains become graphite, so any other fragments can jam the face, and delay that by over 100 K. At 400 °C in rev-vdW-DF2; 475 °C in r²SCAN+rVV10; 475 °C in optB88-vdW the cycles don't settle, but swing, and their mean is given. Such swings need the model's uniform layer, and may not be real.", "rev-vdW-DF2": 0.0, "r²SCAN+rVV10": 0.0, "optB88-vdW": 0.0, "RPBE": 75.0}], "agreement": {"margin": 25.0, "all methods but RPBE": {"on_each_member's_sign": {"agree": 0, "disagree": 0, "too_close_to_tell": 3}, "on_each_pair's_order": {"agree": 0, "disagree": 0, "too_close_to_tell": 3}}, "all methods": {"on_each_member's_sign": {"agree": 0, "disagree": 0, "too_close_to_tell": 3}, "on_each_pair's_order": {"agree": 0, "disagree": 0, "too_close_to_tell": 3}}, "r²SCAN+rVV10 against rev-vdW-DF2": {"on_each_member's_sign": {"agree": 0, "disagree": 0, "too_close_to_tell": 3}, "on_each_pair's_order": {"agree": 0, "disagree": 0, "too_close_to_tell": 3}, "mean_difference": 0.0, "mean_absolute_difference_as_percent_of_the_mean_size": null, "mean_absolute_difference_in_changes_between_members_as_percent_of_their_mean_size": null}, "optB88-vdW against rev-vdW-DF2": {"on_each_member's_sign": {"agree": 0, "disagree": 0, "too_close_to_tell": 3}, "on_each_pair's_order": {"agree": 0, "disagree": 0, "too_close_to_tell": 3}, "mean_difference": 0.0, "mean_absolute_difference_as_percent_of_the_mean_size": null, "mean_absolute_difference_in_changes_between_members_as_percent_of_their_mean_size": null}, "RPBE against rev-vdW-DF2": {"on_each_member's_sign": {"agree": 0, "disagree": 0, "too_close_to_tell": 3}, "on_each_pair's_order": {"agree": 0, "disagree": 0, "too_close_to_tell": 3}, "mean_difference": 25.0, "mean_absolute_difference_as_percent_of_the_mean_size": null, "mean_absolute_difference_in_changes_between_members_as_percent_of_their_mean_size": null}}}]}